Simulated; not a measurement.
{"film": "amorphous In–Sn–Zn oxide (In:Sn:Zn = 4:1:1)", "defect": "an oxygen vacancy", "series": "Oxygen vacancies in amorphous In–Sn–Zn oxide (In:Sn:Zn = 4:1:1), from site to site", "method": "Plane-wave PAW DFT in our DFT code, at the one k-point (¼, ¼, ¼) and at the film's own fixed lattice. r²SCAN found the structures, with the middle of a smooth cutoff at 330 eV in the searches and then at 540 eV. HSE06, DD-PBE0 and HISS are single points at those structures, at 510 eV. DD-PBE0 has 1/ε∞ = 0.248 of exact exchange, by the film's calculated ε∞, and HISS is a double range-separated hybrid. An even number of electrons was relaxed without spin, and then tested for a lower magnetic state in r²SCAN, but in the hybrids only at saddles with a narrow gap. \"HSE06, relaxed\" is no single point, but has each structure converged again in HSE06. At each charge DFT relaxed starting structures about the site, and for a full shell that stayed there a learned potential proposed more. The lowest form at the site was taken, which needn't be the lowest in the cell. Where hops were searched, it then settled, step by step, into any lower minimum that it reaches with its electrons kept, either over less than 0.2 eV or, if that minimum is no hop away, by a way no higher than its lowest hop. Values are for the settled form unless they say otherwise. A vacancy lies at that O site of the perfect film which is left over when all O are matched to those by the least movement, so it can move while trapped electrons stay on some of the same metals. An ionised one often settles at another site, and its main level then includes that move. Annealing, which wasn't done, would let an ionised one find lower sites and the glass close up further about it, and so raise its levels. Where no other start held two electrons, some moved metals or an O by 1 to 3 Å to make room for them, and how fast such a form arises is unknown. A hop moves an O or H by over 1.5 Å to another site, or changes what an H is bonded to. It keeps any trapped electrons at every minimum and saddle on its way, and in r²SCAN has a barrier back of at least 0.15 eV. Its barrier is r²SCAN's highest saddle over the start, with no zero-point energy or correction for images. Where it has several, those within 0.1 eV of that one were tested too, and some lower ones, as where its prefactor is large. Its rate adds the waiting time over any of them that lengthens the wait by a quarter or more in some method. An untested one may still be the slowest. A rate is along that one way, and counts no time in any minimum but the start. A hop's end may fall further. A single hop may be undone, so these aren't the activation energies of diffusion. Climbing-image nudged elastic bands (NEBs) ran towards the likeliest neighbouring minima. A saddle was sought at each hump, and any that converged was relaxed down both sides, until saddles, or NEBs with no hump, joined the two ends, or a few rounds had run. The lowest hops found are given, with each sort of end in turn. Rates are from harmonic transition-state theory with quantum modes and no thermal expansion, times Skodje and Truhlar's tunnelling factor for a parabolic barrier. A prefactor is one saddle's rate divided by exp(−barrier/kT), so it includes the zero-point energy, which the barrier leaves out. Every method's rate has r²SCAN's prefactor, in which any other mode within 15 cm⁻¹ of zero counts as 15. The modes are the whole cell's, at the lower cutoff. Structures and charges are r²SCAN's. A metal counts as bonded to O and to H within 2.65 and 2.45 Å for In, 2.6 and 2.35 Å for Sn and 2.5 and 2.25 Å for Zn. A bond to O is broken or made if it passes that by 0.15 Å on both sides. Coordinates are in Å from the O, the vacant site, the H or the middle of two H.", "film's_making": "The film is modelled by 6 cubic and periodic cells of 150 atoms, with no surface and no hydrogen of their own. They're fully oxidised (In at +3, Sn at +4, Zn at +2), so no cation dopes them, and they have no carriers. A learned potential cooled each from a melt, at 30 K/ps from 1,900 to 700 K, at no pressure. Its cations began mixed at random, and cells so small can't show whether they would separate. r²SCAN relaxed the cells to zero pressure, though a cube keeps a shear stress, mostly of 1 to 2 GPa, and aged them: it put a vacancy (neutral, and +2) or a proton at each O, or a hydride beside each metal atom, relaxed, undid that and relaxed again, and kept forms that were over 0.04 eV lower with no O–O or metal–metal bond. A wider search can still find lower ones. A sputtered or ALD film isn't made so, and its structure may differ.", "known_errors": "A random sample of defects was repeated, across some tens of amorphous oxides of In or Sn with various other cations. At the same structures, 55 r²SCAN barriers differed in VASP by 0.04 eV (root mean square; 5% of their mean). Against the RPA at the same structures, 227 barriers differed by 14% of their mean in r²SCAN, 8% in HSE06, 7% in DD-PBE0 and 18% in HISS (root mean squares). On average r²SCAN's were 7% lower, and HISS's 7% higher. The following tests are of the same methods in amorphous In–Ga–Zn oxides, and not in this film. At 34 sites r²SCAN's search was repeated with twice the effort and another seed. Of their 50 lowest barriers, 37 stayed within 0.05 eV. The rest moved by a median of 24%, and three several-fold, mostly as the defect began in another form. At the full cutoff and with opposite finite differences, 12 hops' r²SCAN prefactors moved by 0.08 of a decade (root mean square; 20%), but the harmonic approximation itself wasn't tested. Converged again in cells eight times as large, in r²SCAN at the lower cutoff, 61 barriers moved by 0.10 eV (root mean square; 12% of their mean), and most where the defect rearranges the film widely. Nine more had saddles whose filled level lay over r²SCAN's conduction edge or within 0.3 eV of it, and at least four of those ionised. Even with their electrons kept at the defect, the nine fell by 25% on average (17% in HSE06 at those structures), and two by over 75%. ", "lab_check": "Nothing that this method gives for defects in this film has been checked against measurements. Against six measured amorphous oxides with Sn or Mg, HSE06's gaps were on average 31% too narrow, and HISS's and DD-PBE0's 12 and 15% off (root mean squares). What follows is of the same method in oxides of In, Ga and Zn alone. We found no measured barrier or rate that is known to be this defect's, so these values are unchecked. Models of films' anneals and transistors' drift that were built on like calculations have missed their tests against measurements.", "cell": {"atoms": "In40 Sn10 Zn10 O90", "side_Å": 12.47, "film's_density_g/cm³": 6.72}, "site": "cell 2, site 108 (InSnZn), an O that was chosen at random, apart from its cell's others", "charges": [{"charge": "+2", "start": {"vacant_O_site_in_the_perfect_film": {"its_metals_(and_how_many_O_each_has)": "Zn at 1.87 Å (4 O), Sn at 2.00 Å (6 O), In at 2.15 Å (6 O)", "Bader_charge_e": -1.28, "electron's_potential_energy_over_the_mean_at_O_eV": 0.04}}, "search": "14 relaxations at neighbouring places, 24 NEBs and 24 saddles", "hops": [{"hop": "the vacancy moves", "saddles_on_the_way": 1, "film's_change": {"furthest_move": "O by 2.01 Å", "move_over_0.5_Å": "6 O, 1 Sn, 1 In and 1 Zn", "bonds_broken": "6 In–O, 2 Sn–O and 2 Zn–O", "bonds_made": "2 In–O, 2 Sn–O and 2 Zn–O"}, "saddle": {"its_unstable_mode_moves_most": "O", "moving_O's_metals": "Sn at 1.95 Å (6 O), In at 2.03 Å (5 O)", "atoms_within_3.5_Å_of_the_moving_O_xyz": "O 0.00 0.00 0.00; Sn -1.47 -1.27 0.15; In 1.66 0.92 0.72; O 1.81 0.94 -1.59; In 1.28 -1.10 -2.05; O -0.49 -2.22 -1.43; Zn -1.00 2.51 0.15; O -0.47 -2.08 1.85; O 0.80 2.70 0.88; O -2.74 -0.11 -1.11; O 1.49 -0.22 2.69; O -1.05 2.39 -1.87; In 1.61 -2.17 1.73; O -0.17 -0.07 -3.31; O -3.03 -0.65 1.45", "imaginary_wavenumber_cm⁻¹": 160}, "end": {"metals_about_the_emptied_site": "In4"}, "end_over_the_start_eV": {"r²SCAN": -0.77, "HSE06": -0.66, "DD-PBE0": -0.66, "HISS": -0.6, "HSE06, relaxed": -0.64}, "barrier_eV": {"r²SCAN": 0.52, "HSE06": 0.51, "DD-PBE0": 0.52, "HISS": 0.54, "HSE06, relaxed": 0.52}, "barrier's_range_across_methods": {"eV": 0.03, "percent_of_their_mean": 5}, "zero-point_change_eV": -0.02, "rates": {"100 °C": {"prefactor_THz": 21.0, "log10_of_the_rate_per_second": {"r²SCAN": 6.4, "HSE06": 6.4, "DD-PBE0": 6.3, "HISS": 6.0, "HSE06, relaxed": 6.3}, "range_in_decades": 0.4}, "250 °C": {"prefactor_THz": 21.0, "log10_of_the_rate_per_second": {"r²SCAN": 8.4, "HSE06": 8.4, "DD-PBE0": 8.3, "HISS": 8.1, "HSE06, relaxed": 8.3}, "range_in_decades": 0.3}, "400 °C": {"prefactor_THz": 21.0, "log10_of_the_rate_per_second": {"r²SCAN": 9.5, "HSE06": 9.5, "DD-PBE0": 9.4, "HISS": 9.2, "HSE06, relaxed": 9.4}, "range_in_decades": 0.2}}}, {"hop": "the vacancy moves", "saddles_on_the_way": 2, "at_the_highest": "a rearrangement on the way", "film's_change": {"furthest_move": "O by 2.02 Å", "move_over_0.5_Å": "12 O, 2 Zn, 1 Sn and 3 In", "bonds_broken": "8 In–O, 3 Sn–O and 3 Zn–O", "bonds_made": "5 In–O, 1 Sn–O and 4 Zn–O"}, "saddle": {"its_unstable_mode_moves_most": "O", "moving_O's_metals": "Sn at 2.00 Å (5 O), In at 2.19 Å (5 O), Zn at 2.34 Å (5 O)", "atoms_within_3.5_Å_of_the_moving_O_xyz": "O 0.00 0.00 0.00; Sn 0.52 -1.50 -1.22; In -2.01 0.72 -0.45; Zn -1.23 -0.53 1.92; Zn 0.84 2.18 -1.00; O -0.64 -0.39 -2.59; O -1.71 1.48 1.55; O 1.61 -2.37 0.32; O -1.20 2.37 -1.46; O -1.20 -2.60 1.61; O 1.53 1.84 2.27; O -3.07 -1.03 -1.03; O -0.47 -3.25 -0.93; O -0.11 -0.31 3.42", "imaginary_wavenumber_cm⁻¹": 118}, "end": {"metals_about_the_emptied_site": "In2SnZn"}, "end_over_the_start_eV": {"r²SCAN": 0.62, "HSE06": 0.56, "DD-PBE0": 0.56, "HISS": 0.54, "HSE06, relaxed": 0.58}, "barrier_eV": {"r²SCAN": 0.94, "HSE06": 0.95, "DD-PBE0": 0.95, "HISS": 1.03, "HSE06, relaxed": 0.96}, "barrier's_range_across_methods": {"eV": 0.09, "percent_of_their_mean": 10}, "zero-point_change_eV": -0.04, "rates": {"100 °C": {"prefactor_THz": 63.0, "log10_of_the_rate_per_second": {"r²SCAN": 1.1, "HSE06": 1.0, "DD-PBE0": 1.0, "HISS": -0.1, "HSE06, relaxed": 0.8}, "range_in_decades": 1.2}, "250 °C": {"prefactor_THz": 58.0, "log10_of_the_rate_per_second": {"r²SCAN": 4.7, "HSE06": 4.6, "DD-PBE0": 4.6, "HISS": 3.8, "HSE06, relaxed": 4.5}, "range_in_decades": 0.9}, "400 °C": {"prefactor_THz": 56.0, "log10_of_the_rate_per_second": {"r²SCAN": 6.7, "HSE06": 6.7, "DD-PBE0": 6.7, "HISS": 6.0, "HSE06, relaxed": 6.5}, "range_in_decades": 0.7}}}, {"hop": "the vacancy moves", "saddles_on_the_way": 2, "film's_change": {"furthest_move": "O by 2.40 Å", "move_over_0.5_Å": "9 O, 1 Zn and 2 In", "bonds_broken": "6 In–O, 1 Sn–O and 1 Zn–O", "bonds_made": "4 In–O, 2 Sn–O and 2 Zn–O"}, "saddle": {"its_unstable_mode_moves_most": "O", "moving_O's_metals": "Zn at 1.81 Å (4 O), In at 1.95 Å (5 O)", "atoms_within_3.5_Å_of_the_moving_O_xyz": "O 0.00 0.00 0.00; Zn -1.41 0.64 -0.93; In 1.61 -1.07 -0.29; O -0.76 2.50 -0.94; O -0.43 0.62 2.70; O 1.32 -2.14 1.72; O 1.56 -0.82 -2.56; In 1.35 2.56 -1.19; O -1.25 0.65 -2.97; Zn 0.08 -1.30 3.06", "imaginary_wavenumber_cm⁻¹": 172}, "end": {"metals_about_the_emptied_site": "In2Sn"}, "end_over_the_start_eV": {"r²SCAN": -1.28, "HSE06": -1.22, "DD-PBE0": -1.22, "HISS": -1.19, "HSE06, relaxed": -1.19}, "barrier_eV": {"r²SCAN": 1.02, "HSE06": 1.14, "DD-PBE0": 1.14, "HISS": 1.28, "HSE06, relaxed": 1.16}, "barrier's_range_across_methods": {"eV": 0.26, "percent_of_their_mean": 23}, "zero-point_change_eV": -0.05, "rates": {"100 °C": {"prefactor_THz": 58.0, "log10_of_the_rate_per_second": {"r²SCAN": 0.0, "HSE06": -1.7, "DD-PBE0": -1.7, "HISS": -3.6, "HSE06, relaxed": -1.9}, "range_in_decades": 3.5}, "250 °C": {"prefactor_THz": 52.0, "log10_of_the_rate_per_second": {"r²SCAN": 3.9, "HSE06": 2.7, "DD-PBE0": 2.7, "HISS": 1.3, "HSE06, relaxed": 2.6}, "range_in_decades": 2.5}, "400 °C": {"prefactor_THz": 49.0, "log10_of_the_rate_per_second": {"r²SCAN": 6.0, "HSE06": 5.1, "DD-PBE0": 5.1, "HISS": 4.1, "HSE06, relaxed": 5.0}, "range_in_decades": 2.0}}}]}, {"charge": "0", "start": {"vacant_O_site_in_the_perfect_film": {"its_metals_(and_how_many_O_each_has)": "Zn at 1.87 Å (4 O), Sn at 2.00 Å (6 O), In at 2.15 Å (6 O)", "Bader_charge_e": -1.28, "electron's_potential_energy_over_the_mean_at_O_eV": 0.04}, "trapped_electrons": {"of_the_highest_filled_level": "Sn with 5 O has 26% (and gains 0.94 e), Zn with 3 O has 10% (and gains 0.16 e)", "closest_of_those_metals": "Sn–Zn at 3.40 Å, against 3.41 in the perfect film"}}, "search": "15 relaxations at neighbouring places, 13 NEBs and 12 saddles", "ionising": "It can give electrons to the conduction band. In r²SCAN the lowest such way found has its top 0.47 eV over the start. That is only an upper bound, and has no rate, since the band lies well over its true edge at this k-point.", "hops": "None with a converged saddle and its electrons trapped all the way was found within about 3.5 eV, which doesn't show that there is none.", "notes": ["The search went on past any minimum in which its electrons stayed on the same two metals, or in the same lone pair of a Sn, Sb or Ge, and counted that as its own site."]}], "note_on_the_runs": "A run of rough relaxations has up to four, with the time of all and the steps of the longest.", "run_times": ["rough r²SCAN relaxations of a search, in our DFT code, 8 runs (149 atoms): 209 to 789 s each on 4 vCPUs (AMD EPYC, AMD EPYC 9755, Intel Xeon).", "rough r²SCAN bands, with their saddles and descents, in our DFT code, 37 runs (149 atoms): 227 to 3,196 s each on 4 vCPUs (AMD EPYC, AMD EPYC 9755, Intel Xeon).", "r²SCAN saddle search and single point, in our DFT code, 3 runs (149 atoms): 226 to 973 s each on 8 vCPUs (AMD EPYC, Intel Xeon).", "single points in HSE06, DD-PBE0, HISS, with the search for lower states, in our DFT code, 6 runs (149 atoms): 35 to 71 s each on one H100.", "HSE06 saddle search and single point, in our DFT code, 3 runs (149 atoms): 26 to 29 s each on one H100.", "r²SCAN relaxation and single point, in our DFT code, 4 runs (149 atoms): 176 to 1,151 s each on 8 vCPUs (AMD EPYC, AMD EPYC 9755, Intel Xeon).", "HSE06 relaxation and single point, in our DFT code, 3 runs (149 atoms): 20 to 24 s each on one H100.", "the whole cell's rough r²SCAN force constants, by finite differences, in our DFT code, 4 runs (149 atoms): 135 to 151 s each on one H100."]}